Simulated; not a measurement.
{"material": "Fm-3m TaN(100) on Pca2₁ HfO₂(100)", "family": "metals on semiconductors and insulators", "design": {"substrate": "HfO2 Pca2_1", "film": "TaN Fm-3m", "fit": 1}, "method": "One abrupt interface between two stoichiometric slabs in vacuum, at 0 K, with the film strained to the substrate. Indices are on the axes of each space group's standard setting. Each crystal was relaxed beforehand in r²SCAN+rVV10 in VASP. The learned potential PET-MAD ranked its faces and endings, and with D3 chose the arrangement, and but for magnetic metals and some other magnets set the film's thinning and inner displacements and each slab's far face, which DFT holds as they are. r²SCAN+rVV10 in our DFT code (PAW, 480 eV, dipole correction) relaxed up to 6 Å on each side of the interface, and the same atoms of each slab alone, for up to three pairs of endings. The values are those of the pair with the highest work of separation less the cost of its two cuts, which is the potential's less what the bare slabs gain in DFT. Band edges are those of the unstrained bulk crystals in HSE06, plus any spin–orbit shift from r²SCAN in VASP, lined up by the atoms' potentials in each slab's middle, and followed to the interface along any field there.", "check_against_measurements": {"summary": "The barriers were compared with published measurements on 249 pairs, whatever face was measured and with a pair's two barriers related by its measured gap, and were 0.45 eV off for electrons and 0.53 for holes (root mean square), with the largest misses on wide gaps. Their differences between two substrates under one metal beat predicting none, though for electrons only narrowly without the gaps of over 5 eV, but those between two metals on one substrate didn't: they were 0.44 eV off against 0.38, though 70% of those measured at 0.2 eV or more had the right sign. The works were compared with those of 62 pairs, mostly from liquid drops on ceramics or glass and then raised by 28% (the median by which the solid metals' calculated surface energies exceed their liquids' measured surface tensions), and were 0.76 J/m² too high on average, most of all on nitrides, SiC and diamond, and their differences were worse than predicting none (1.04 against 0.54 J/m²). The dipole is unchecked. Where two metals' barriers were calculated to differ by 0.65 eV or more, the measured difference was typically a third of that, so a ranking of metals is the calculation's, and may not hold in real contacts. The 25 electron barriers that were calculated at 0.6 eV or less, with 1.5 eV or more for holes, were 0.5 eV too low on average. About a fifth of the library was added after this comparison: most of its magnets, ordered alloys and semimetals, every crystal of over 24 atoms, and those with Pr, Nd or a noble gas. Eleven electron barriers with those metals, seven of them Cr's, were then 0.77 eV off, or 0.43 without Cr on BN, which was 2.2 eV too low. Three more were stopped unfinished.", "properties": {"electron barrier": {"bar": "missed, with an error in a change of substrate of 0.63 eV, against a bar of 0.40 and 1.31 for predicting no change", "least_change_taken_as_resolved": "0.65 eV"}, "hole barrier": {"bar": "missed, with an error in a change of substrate of 0.80 eV, against a bar of 0.40 and 1.71 for predicting no change", "least_change_taken_as_resolved": "0.8 eV"}}, "failed": {"a barrier's change between two metals on one substrate": "an error of 0.44 eV, against a bar of 0.40 and 0.38 for predicting no change", "work of separation": "an error in a change of 1.04 J/m², against a bar of 0.45 and 0.54 for predicting no change"}}, "known_limit": "Against measurements of liquid metals on crystals with a gap, this method's works of separation did worse than predicting no change. They are those of ideal, clean faces, and can be many times the measured ones, above all on diamond, SiC and nitrides.", "warnings": ["Nothing tests how far the two crystals would react in time, or whether this interface could be grown. Other faces, endings or oxygen contents can give very different values."], "caution": "Some of these results are doubtful; see the notes after them.", "substrate": {"formula": "HfO2", "space_group": "Pca2_1", "lattice_lengths_A": [5.223, 5.015, 5.037], "face": "(100)", "cells_in_the_ending": 1, "outer_planes_before_relaxing": "O, O at 0.5 Å, Hf at 1.1 Å, Hf at 1.4 Å (the cut goes through a plane of O₂, and leaves it partly filled, with O)", "on_the_relaxed_bare_face": "each element's outermost atom lies at a depth of 0.0 Å for O and 0.9 Å for Hf", "hse06_gap_eV": 6.04, "r2scan_rvv10_gap_without_spin_orbit_coupling_eV": 4.95, "spin_orbit_coupling_included": true, "bare_ionisation_energy_eV": 8.76, "bare_electron_affinity_eV": 2.72}, "film": {"formula": "TaN", "space_group": "Fm-3m", "lattice_lengths_A": [4.389, 4.389, 4.389], "face": "(100)", "cells_in_the_ending": 1, "outer_planes_before_relaxing": "TaN, TaN at 2.2 Å", "on_the_relaxed_bare_face": "each element's outermost atom lies at a depth of 0.0 Å for N and 0.4 Å for Ta", "note": "The lattice lengths are the unstrained crystal's, and the bare levels the strained film's.", "bare_work_function_eV": 2.82}, "fit": "5 cells of TaN(100) on 2 of HfO₂(100), with [01-3] along [011], in 50.5 Å² and 144 atoms; the film is strained by +2.7% and +2.2% in the plane and −0.7% along its normal", "values": {"electron_barrier_eV": 1.19, "hole_barrier_eV": 4.85, "work_of_separation_J_per_m2": 2.46, "shortest_distance_across_A": 2.08, "interface_dipole_eV": -1.09}, "standard_errors": {}, "definitions": {"electron_barrier_eV": "The substrate's conduction edge less the Fermi level.", "hole_barrier_eV": "The Fermi level less the substrate's valence edge.", "work_of_separation_J_per_m2": "The energy to part the interface into two relaxed slabs, with the film still strained.", "shortest_distance_across_A": "The shortest distance between an atom of the substrate and one of the film.", "interface_dipole_eV": "How far joining raises the film's levels against the substrate's, from where a common vacuum level puts them."}, "search": ["the learned potential PET-MAD, with D3's dispersion, relaxed 32 placings, and has a work of separation of 2.44 J/m² for this one", "HfO₂ ends, before relaxing and in one cell of its face, in O, O at 0.5 Å, Hf at 1.1 Å, Hf at 1.4 Å (the cut goes through a plane of O₂, and leaves it partly filled, with O)", "TaN ends, before relaxing and in one cell of its face, in TaN, TaN at 2.2 Å"], "other_endings": [], "bonding": "shortest distance across 2.08 Å (Ta–O, the film's atom first); contacts within 1.17 times their covalent radii and 0.7 Å of both atoms' shortest: Ta–O 9.9 per nm² at 2.08–2.31 Å, N–Hf 5.9 per nm² at 2.15–2.36 Å", "structure": {"cell_A": [[5.015, 5.037, 0.0], [-5.015, 5.037, 0.0], [0.0, 0.0, 44.8]], "symbols": "O O Hf Hf O O O O Hf Hf O O O O Hf Hf O O O O Hf Hf O O O O Hf Hf O O O O Hf Hf O O O O Hf Hf O O O O Hf Hf O O O O Hf Hf O O O O Hf Hf O O O O Hf Hf O O O O Hf Hf O O O O Hf Hf O O O O Hf Hf O O Ta N Ta N Ta N Ta N Ta N Ta N Ta N Ta N Ta N Ta N Ta N Ta N Ta N Ta N Ta N Ta N Ta N Ta N Ta N Ta N Ta N Ta N Ta N Ta N Ta N Ta N Ta N Ta N Ta N Ta N", "substrate_atoms": 84, "positions_from_the_learned_potential_A": [[0.01, 8.85, 7.06], [-2.55, 6.16, 7.25], [1.2, 2.53, 8.0], [-1.22, 4.99, 8.18], [2.72, 3.43, 8.87], [0.08, 1.29, 9.11], [0.11, 3.79, 9.65], [-2.28, 5.88, 9.99], [-1.2, 7.55, 10.59], [-3.84, 5.01, 10.91], [2.18, 3.27, 11.48], [-0.18, 6.3, 11.91], [-0.19, 8.81, 12.21], [-2.87, 5.73, 12.7], [1.17, 2.52, 13.22], [-1.17, 5.04, 13.56], [2.87, 3.21, 14.08], [0.2, 1.26, 14.61], [0.2, 3.78, 14.77], [-2.15, 5.73, 15.31], [-1.17, 7.56, 15.83], [-3.85, 5.04, 16.17], [2.15, 3.21, 16.69], [-0.2, 6.3, 17.23], [-0.2, 8.82, 17.38], [-2.87, 5.73, 17.92], [1.17, 2.52, 18.44], [-1.17, 5.04, 18.78], [2.87, 3.21, 19.3], [0.17, 1.25, 19.8], [0.25, 3.76, 20.06], [-2.19, 5.81, 20.68], [-1.16, 7.57, 21.06], [-3.93, 5.02, 21.27], [2.34, 3.38, 22.23], [-0.12, 6.31, 22.48], [-0.16, 8.87, 22.63], [-2.78, 6.59, 24.45], [0.34, 2.31, 24.12], [-0.96, 5.34, 24.21], [1.0, 4.28, 24.67], [4.35, 5.64, 24.73], [0.01, 3.82, 7.06], [2.46, 6.16, 7.25], [1.2, 7.57, 8.0], [3.79, 4.99, 8.18], [-2.29, 3.43, 8.87], [0.08, 6.32, 9.11], [0.11, 8.83, 9.65], [2.74, 5.88, 9.99], [-1.2, 2.52, 10.59], [1.18, 5.01, 10.91], [-2.84, 3.27, 11.48], [-0.18, 1.26, 11.91], [-0.19, 3.77, 12.21], [2.15, 5.73, 12.7], [1.17, 7.56, 13.22], [3.85, 5.04, 13.56], [-2.15, 3.21, 14.08], [0.2, 6.3, 14.61], [0.2, 8.82, 14.77], [2.87, 5.73, 15.31], [-1.17, 2.52, 15.83], [1.17, 5.04, 16.17], [-2.87, 3.21, 16.69], [-0.2, 1.26, 17.23], [-0.2, 3.78, 17.38], [2.15, 5.73, 17.92], [1.17, 7.56, 18.44], [3.85, 5.04, 18.78], [-2.15, 3.21, 19.3], [0.17, 6.29, 19.88], [0.18, 8.8, 19.98], [2.86, 5.75, 20.58], [-1.12, 2.52, 21.06], [1.17, 5.01, 21.45], [-2.83, 3.35, 21.89], [0.18, 1.41, 22.32], [-0.37, 3.81, 22.68], [2.33, 5.86, 23.15], [1.44, 7.6, 23.56], [3.22, 4.11, 24.02], [-2.06, 3.55, 24.6], [-0.24, 7.4, 24.7], [2.36, 6.41, 37.4], [-1.66, 3.39, 37.74], [-1.81, 3.48, 35.49], [2.2, 6.51, 35.28], [2.34, 6.45, 33.12], [-1.65, 3.42, 33.26], [-2.02, 3.45, 31.05], [2.0, 6.48, 30.95], [2.16, 6.64, 28.74], [-1.71, 3.57, 28.89], [-2.09, 3.41, 26.73], [1.97, 6.49, 26.49], [-0.65, 5.4, 37.4], [0.34, 7.42, 37.74], [0.2, 7.51, 35.49], [-0.81, 5.51, 35.28], [-0.67, 5.44, 33.12], [0.36, 7.45, 33.26], [0.16, 7.69, 31.1], [-0.92, 5.57, 30.94], [-0.88, 5.6, 28.7], [0.08, 7.55, 28.95], [0.05, 7.54, 26.75], [-0.95, 5.4, 26.45], [3.36, 3.39, 37.4], [4.35, 5.41, 37.74], [4.21, 5.5, 35.49], [3.2, 3.49, 35.28], [3.35, 3.43, 33.12], [4.37, 5.43, 33.26], [4.06, 5.58, 31.08], [3.14, 3.59, 30.87], [3.05, 3.45, 28.66], [4.17, 5.52, 28.91], [4.01, 5.63, 26.76], [3.14, 3.62, 26.35], [0.35, 2.38, 37.4], [1.34, 4.4, 37.74], [1.2, 4.49, 35.49], [0.19, 2.49, 35.28], [0.34, 2.42, 33.12], [1.36, 4.43, 33.26], [1.11, 4.44, 31.09], [0.01, 2.53, 30.92], [0.25, 2.53, 28.71], [1.12, 4.62, 28.95], [1.14, 4.48, 26.73], [0.08, 2.5, 26.5], [-3.66, 4.39, 37.4], [-2.67, 6.41, 37.74], [-2.81, 6.51, 35.49], [-3.82, 4.5, 35.28], [-3.68, 4.43, 33.12], [-2.65, 6.44, 33.26], [-2.91, 6.7, 31.09], [-3.93, 4.72, 31.0], [-3.79, 4.34, 28.86], [-2.9, 6.42, 28.92], [-2.84, 6.62, 26.7], [-3.96, 4.56, 26.75]], "relaxed_positions_A": [[0.01, 8.85, 7.06], [-2.55, 6.16, 7.25], [1.2, 2.53, 8.0], [-1.22, 4.99, 8.18], [2.72, 3.43, 8.87], [0.08, 1.29, 9.11], [0.11, 3.79, 9.65], [-2.28, 5.88, 9.99], [-1.2, 7.55, 10.59], [-3.84, 5.01, 10.91], [2.18, 3.27, 11.48], [-0.18, 6.3, 11.91], [-0.19, 8.81, 12.21], [-2.87, 5.73, 12.7], [1.17, 2.52, 13.22], [-1.17, 5.04, 13.56], [2.87, 3.21, 14.08], [0.2, 1.26, 14.61], [0.2, 3.78, 14.77], [-2.15, 5.73, 15.31], [-1.17, 7.56, 15.83], [-3.85, 5.04, 16.17], [2.15, 3.21, 16.69], [-0.2, 6.3, 17.23], [-0.2, 8.82, 17.38], [-2.87, 5.73, 17.92], [1.17, 2.52, 18.44], [-1.17, 5.04, 18.78], [2.87, 3.21, 19.3], [0.19, 1.24, 19.76], [0.25, 3.76, 20.02], [-2.16, 5.78, 20.64], [-1.12, 7.56, 21.08], [-3.91, 5.0, 21.27], [2.37, 3.35, 22.21], [-0.08, 6.31, 22.44], [-0.14, 8.87, 22.59], [-2.79, 6.47, 24.35], [0.38, 2.31, 24.12], [-0.98, 5.35, 24.23], [1.06, 4.25, 24.61], [4.36, 5.64, 24.67], [0.01, 3.82, 7.06], [2.46, 6.16, 7.25], [1.2, 7.57, 8.0], [3.79, 4.99, 8.18], [-2.29, 3.43, 8.87], [0.08, 6.32, 9.11], [0.11, 8.83, 9.65], [2.74, 5.88, 9.99], [-1.2, 2.52, 10.59], [1.18, 5.01, 10.91], [-2.84, 3.27, 11.48], [-0.18, 1.26, 11.91], [-0.19, 3.77, 12.21], [2.15, 5.73, 12.7], [1.17, 7.56, 13.22], [3.85, 5.04, 13.56], [-2.15, 3.21, 14.08], [0.2, 6.3, 14.61], [0.2, 8.82, 14.77], [2.87, 5.73, 15.31], [-1.17, 2.52, 15.83], [1.17, 5.04, 16.17], [-2.87, 3.21, 16.69], [-0.2, 1.26, 17.23], [-0.2, 3.78, 17.38], [2.15, 5.73, 17.92], [1.17, 7.56, 18.44], [3.85, 5.04, 18.78], [-2.15, 3.21, 19.3], [0.19, 6.29, 19.83], [0.2, 8.8, 19.96], [2.88, 5.72, 20.54], [-1.09, 2.51, 21.08], [1.2, 4.98, 21.48], [-2.81, 3.33, 21.88], [0.21, 1.4, 22.29], [-0.33, 3.8, 22.61], [2.35, 5.86, 23.09], [1.48, 7.58, 23.58], [3.27, 4.11, 24.03], [-1.97, 3.5, 24.55], [-0.24, 7.42, 24.64], [2.29, 6.49, 37.34], [-1.73, 3.48, 37.67], [-1.88, 3.57, 35.42], [2.13, 6.6, 35.22], [2.28, 6.53, 33.05], [-1.71, 3.5, 33.19], [-2.08, 3.51, 31.0], [2.0, 6.48, 30.83], [2.09, 6.68, 28.66], [-1.74, 3.66, 28.85], [-2.06, 3.4, 26.71], [1.98, 6.49, 26.32], [-0.71, 5.48, 37.34], [0.28, 7.51, 37.67], [0.13, 7.6, 35.42], [-0.88, 5.59, 35.22], [-0.73, 5.53, 33.05], [0.29, 7.53, 33.19], [0.21, 7.72, 31.04], [-0.91, 5.63, 30.9], [-0.9, 5.75, 28.62], [-0.0, 7.69, 28.87], [0.14, 7.55, 26.69], [-0.94, 5.39, 26.38], [3.3, 3.47, 37.34], [4.29, 5.49, 37.67], [4.14, 5.58, 35.42], [3.14, 3.58, 35.22], [3.28, 3.51, 33.05], [4.31, 5.52, 33.19], [3.98, 5.6, 31.03], [3.2, 3.59, 30.8], [2.95, 3.52, 28.61], [4.12, 5.56, 28.8], [3.94, 5.65, 26.71], [3.18, 3.6, 26.29], [0.29, 2.46, 37.34], [1.28, 4.48, 37.67], [1.13, 4.58, 35.42], [0.13, 2.57, 35.22], [0.27, 2.5, 33.05], [1.3, 4.51, 33.19], [1.1, 4.39, 30.99], [-0.09, 2.53, 30.85], [0.22, 2.65, 28.68], [1.05, 4.74, 28.89], [1.15, 4.44, 26.71], [0.09, 2.48, 26.45], [-3.72, 4.48, 37.34], [-2.73, 6.5, 37.67], [-2.88, 6.59, 35.42], [-3.88, 4.58, 35.22], [-3.74, 4.52, 33.05], [-2.71, 6.52, 33.19], [-3.0, 6.78, 31.04], [-3.95, 4.79, 30.91], [-3.8, 4.38, 28.81], [-2.98, 6.48, 28.85], [-2.82, 6.6, 26.66], [-3.94, 4.58, 26.7]], "largest_force_eV_per_A": 0.064}, "notes_on_the_results": {"warnings": ["HfO₂'s bare levels, and so the dipole, are those of its partly filled plane, and may be far from a real surface's. So may the line-up, where the crystals hardly bond.", "The joined cell has rearranged, moving an atom of O in HfO₂ by 2.1 Å, and another search could end elsewhere."]}, "run_times": ["structure search with the learned potential PET-MAD and D3 (144 atoms): 354 s on 16 vCPUs (AMD EPYC).", "r²SCAN+rVV10 potentials and edges of a bulk crystal in our DFT code (12 atoms): 10 s on 16 vCPUs (Intel Xeon).", "HSE06 band edges of a bulk crystal in our DFT code (12 atoms): 11 s on 16 vCPUs (AMD EPYC).", "r²SCAN+rVV10 relaxation of a slab in our DFT code, 3 runs (60 to 144 atoms): 91 to 649 s each on 16 vCPUs (Intel Xeon).", "r²SCAN+rVV10 single point of a slab in our DFT code (144 atoms): 377 s on 60 vCPUs (Intel Xeon).", "r²SCAN+rVV10 single point of a slab in our DFT code, 2 runs (60 to 84 atoms): 167 to 228 s each on 16 vCPUs (AMD EPYC, Intel Xeon)."]}